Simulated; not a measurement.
{"formula": "La2NiSn", "space_group": "Pnma", "property": "orbital make-up of the electronic states", "method": {"name": "r²SCAN, with Löwdin's projections of the states", "program": "our DFT code", "known_error": "In our tests on 61 crystals, our DFT code and VASP agreed within 0.05 eV on a centre and 1 point on a share nine times in ten, but another choice of orbitals often changes a share by 10 to 60% of itself, and typically moves a centre by 0.1 eV, or by 0.3 for an early metal's d and 0.7 for a metal's p."}, "notes": ["Our DFT code projects the states on free atoms' orbitals, made orthogonal by Löwdin's method, and our own script averages over energy, so counts and shares are approximate.", "A shell's centre is the mean energy of the middle 80% of its filled states, over all its element's atoms, and its marks are the means around their 10% and 90% points. Its count includes its share of the bonds, so a formally empty shell has one too.", "Energies are from the Fermi level, and states are counted down to −12 eV, or −17 for La 5d, Sn 5s and Sn 5p. A shell may have gaps between its marks, so its centre is a mean and needn't be a level. Weight in a distant band can pull a mark far out, and the centre too.", "Densities of states are of both spins, and are converged to about 5%, except beside narrow peaks and in dips. Those at the Fermi level are averaged over about 0.1 eV, so beside a steep edge they take in its tail.", "The rest of the states lies in shells that aren't named, such as most elements' outer s, or in no orbital, as between the atoms. Most metals' empty p shells aren't projected on, so their neighbours' counts and shares take in part of that weight.", "The d shell of La is wide enough to take in part of the neighbours' states, so its weight in the filled states and at the Fermi level can be too high.", "The f shell of La is empty in the free atom, so its count is mixed in from other states, and its weight in the filled states and at the Fermi level depends much on the projection.", "These states are calculated without spin–orbit coupling, which would split Sn 5p."], "values": {"filled_shells": {"La 5d": {"electrons_per_atom": 2.2, "centre_eV": -1.79, "lower_mark_eV": -4.8, "upper_mark_eV": -0.4}, "La 4f": {"electrons_per_atom": 0.2, "centre_eV": -1.34, "lower_mark_eV": -3.0, "upper_mark_eV": -0.3}, "Ni 3d": {"electrons_per_atom": 8.8, "centre_eV": -1.79, "lower_mark_eV": -2.5, "upper_mark_eV": -0.9}, "Sn 5s": {"electrons_per_atom": 1.4, "centre_eV": -7.07, "lower_mark_eV": -7.4, "upper_mark_eV": -5.6}, "Sn 5p": {"electrons_per_atom": 3.1, "centre_eV": -1.63, "lower_mark_eV": -3.0, "upper_mark_eV": -0.5}}, "states_at_the_fermi_level_per_eV_per_atom": 0.48, "mean_states_per_eV_per_atom_in_ranges_from_the_fermi_level": {"−1.5 to 0 eV": 1.09, "−0.3 to 0 eV": 0.52, "0 to 0.3 eV": 0.8, "0 to 1.5 eV": 0.91}, "shares_at_the_fermi_level_percent": {"La 5d": 57, "Ni 3d": 13, "Sn 5p": 12, "La 4f": 6, "Sn 5s": 1, "the rest": 11}, "states_at_the_fermi_level_per_eV_per_atom_of_its_element": {"La 5d": 0.55, "La 4f": 0.057, "Ni 3d": 0.24, "Sn 5s": 0.011, "Sn 5p": 0.24}}, "structure": {"cell": {"a": 8.435, "b": 4.601, "c": 11.609}, "sites": [["La", "4c", 0.0435, 0.25, 0.1955], ["La", "4c", 0.2846, 0.25, 0.9532], ["Ni", "4c", 0.4311, 0.25, 0.5224], ["Sn", "4c", 0.1684, 0.25, 0.6616]], "relaxed_in": "r²SCAN", "starting_structure": "a guess, made by putting other elements into another crystal's structure, and relaxing or resizing it with learned potentials"}, "ground_state": {"method": "r²SCAN", "program": "our DFT code", "energy_above_hull_meV_per_atom": 0, "magnetic_order": "none"}, "notes_on_the_results": {"notes": ["Within 1.5 eV of the Fermi level the density of states, per eV and atom and averaged over about 0.1 eV, is highest (1.73) at −1.25 eV. It stays above half of that from −2.63 to −0.38 eV, which reaches beyond those 1.5 eV. Within 1.5 eV of the Fermi level it is lowest (0.45) at −0.05 eV."]}, "run_times": {"this_property": ["Our DFT code, r²SCAN single point with density of states (16 atoms, 120 k-points, 672-point k-mesh for the density of states): 85 s on 16 vCPUs (AMD EPYC)."]}}